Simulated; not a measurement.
{"material": "amorphous Si₁₀Ge₆S₈₄", "family": "chalcogenide glasses", "design": {"Ge": 6, "As": 0, "Sb": 0, "Si": 10, "Ga": 0, "chalcogens": {"S": 100}}, "nominal_atomic_percent": {"Si": 10, "Ge": 6, "S": 84.0}, "method": "One small cell of this glass, which a learned potential quenched from the melt. r²SCAN-D3 in the DFT code relaxed the atoms without spin, in a cell whose volume the potential had set, and HSE06 was run on the result. A gap lies between a cell's highest filled and lowest empty levels at Γ. The gap without tail states leaves about four orbitals per hundred atoms out of each band. The formation energy is from the elements' crystals, with no correction. The quench is many orders of magnitude faster than any real melt's, and the glass has no hydrogen or pores, so a deposited film may be denser or lighter. This composition may crystallise or unmix when it is really melted. In tests r²SCAN-D3 lowered the potential's resting cells by 20 to 75 meV/atom, so the potential's structures are approximate.", "check_against_measurements": "None of these values has been checked against measurements.", "atoms_in_the_cell": {"Ge": 4, "S": 66, "Si": 8}, "shows_crystalline_order": false, "formation_energy_ev_per_atom": -0.185, "r2scan_gap_ev": 2.005, "r2scan_gap_without_tail_states_ev": 2.532, "hse06_gap_ev": 2.761, "hse06_gap_without_tail_states_ev": 3.331, "relaxation": {"converged": true, "steps": 33, "energy_change_ev": -3.365, "largest_force_left_ev_per_angstrom": 0.049}, "structure_from_the_learned_potential": {"cubic_cell_side_angstrom": 13.138, "positions_angstrom": {"Ge": [[2.597, 5.883, 6.559], [11.11, 7.29, 11.35], [4.56, 2.314, 4.599], [2.0, 2.991, 3.267]], "S": [[3.029, 10.932, 8.159], [4.011, 0.828, 1.04], [11.825, 7.5, 5.245], [3.851, 5.958, 0.422], [7.218, 6.476, 9.153], [3.882, 4.177, 3.585], [7.405, 10.58, 9.223], [12.229, 12.19, 9.618], [2.698, 1.13, 4.354], [11.362, 12.821, 7.893], [7.356, 1.999, 0.443], [1.524, 2.71, 1.084], [10.639, 5.126, 10.957], [8.272, 5.126, 7.975], [12.055, 8.54, 9.755], [10.119, 6.006, 7.86], [7.622, 12.549, 9.682], [5.296, 8.323, 4.68], [6.442, 1.497, 3.686], [9.259, 8.515, 11.541], [3.273, 10.581, 2.023], [5.528, 2.508, 6.599], [13.016, 12.898, 3.23], [10.714, 11.652, 10.92], [2.793, 9.883, 12.035], [4.781, 8.63, 9.67], [2.125, 6.846, 4.593], [4.182, 0.592, 9.178], [10.201, 0.128, 1.736], [11.757, 0.839, 4.482], [1.254, 7.244, 7.738], [12.652, 3.182, 0.989], [5.378, 3.691, 9.81], [8.188, 0.365, 7.959], [11.932, 9.744, 2.459], [4.314, 11.315, 11.933], [4.821, 5.812, 6.835], [0.133, 3.91, 4.13], [1.777, 3.79, 6.629], [0.706, 10.008, 5.398], [7.153, 11.007, 5.381], [11.34, 4.868, 9.037], [10.439, 10.788, 5.309], [4.236, 9.306, 7.805], [9.169, 9.96, 8.307], [5.154, 7.552, 0.822], [7.378, 5.165, 1.131], [1.792, 10.347, 0.593], [0.902, 6.386, 12.544], [3.89, 6.82, 10.073], [2.323, 3.353, 8.577], [12.323, 7.319, 0.087], [6.18, 3.693, 0.272], [2.077, 6.645, 1.132], [8.648, 9.811, 2.41], [8.504, 7.853, 5.35], [12.2, 13.05, 1.366], [12.295, 4.556, 2.451], [4.106, 12.534, 7.463], [10.256, 8.566, 2.125], [6.946, 7.249, 4.121], [6.913, 6.836, 0.03], [10.022, 1.179, 8.39], [6.496, 11.925, 1.457], [10.221, 1.484, 3.295], [5.613, 10.29, 4.205]], "Si": [[4.316, 2.559, 8.349], [6.035, 0.852, 1.695], [10.296, 9.695, 10.118], [0.714, 7.902, 5.771], [4.476, 11.886, 0.843], [5.254, 5.62, 8.928], [8.731, 9.829, 4.55], [11.951, 9.503, 4.582]]}}, "structure_relaxed_by_dft": {"cubic_cell_side_angstrom": 13.138, "positions_angstrom": {"Ge": [[3.004, 5.997, 6.698], [11.161, 7.344, 11.144], [4.436, 2.131, 4.389], [1.795, 2.649, 3.158]], "S": [[3.491, 10.855, 7.912], [4.258, 1.371, 0.488], [12.172, 7.032, 5.506], [3.486, 5.001, 12.762], [7.586, 6.237, 9.447], [3.715, 3.825, 3.158], [7.373, 11.4, 10.216], [12.315, 12.21, 9.873], [2.557, 0.936, 4.41], [11.295, 12.776, 8.206], [7.768, 2.297, 0.473], [1.142, 2.272, 1.017], [11.017, 5.139, 10.608], [8.46, 4.544, 8.494], [11.503, 8.504, 9.27], [9.957, 5.284, 7.431], [8.103, 0.149, 10.592], [4.847, 9.284, 4.761], [6.31, 1.277, 3.497], [9.379, 8.51, 11.875], [3.399, 11.117, 1.776], [5.514, 2.614, 6.3], [12.587, 12.956, 3.548], [11.053, 11.412, 11.322], [2.879, 9.94, 12.069], [5.333, 8.784, 9.922], [2.461, 6.837, 4.711], [4.849, 0.57, 9.051], [9.516, 0.045, 2.616], [11.258, 0.509, 4.917], [1.742, 7.408, 7.889], [12.304, 2.909, 1.154], [5.391, 3.663, 9.646], [8.306, 1.011, 8.726], [12.019, 9.139, 2.678], [3.659, 11.81, 11.554], [5.206, 6.067, 6.944], [0.016, 3.707, 4.06], [2.068, 3.968, 6.477], [0.659, 9.866, 5.511], [7.398, 11.339, 5.281], [11.711, 5.09, 8.734], [10.341, 10.065, 5.719], [5.052, 9.441, 8.031], [8.645, 10.409, 8.923], [4.015, 6.538, 1.019], [7.119, 5.489, 1.331], [1.813, 10.486, 0.576], [1.161, 6.949, 11.482], [4.332, 6.962, 10.227], [2.346, 2.839, 8.171], [12.799, 7.733, 12.627], [6.814, 3.971, 12.971], [1.514, 5.126, 12.516], [8.773, 9.709, 2.453], [7.75, 7.811, 5.246], [11.287, 12.731, 1.799], [12.517, 4.578, 2.298], [4.449, 12.535, 7.342], [10.193, 8.202, 2.407], [6.068, 7.813, 4.01], [5.936, 6.88, 0.436], [10.315, 1.43, 8.584], [6.515, 12.195, 0.793], [10.062, 1.721, 3.761], [5.687, 11.029, 4.115]], "Si": [[4.446, 2.457, 8.139], [6.178, 1.102, 1.37], [10.126, 9.761, 10.312], [0.989, 7.799, 5.929], [4.43, 12.363, 0.343], [5.571, 5.708, 9.011], [8.57, 9.686, 4.587], [11.962, 9.031, 4.801]]}}, "run_times": ["a learned potential's quench at 0.5 K/ps in LAMMPS, 4 melts to a run, 4 runs (400 atoms): 6,752 to 7,131 s each on 4 vCPUs (AMD EPYC).", "a learned potential's quench of 6 small cells in LAMMPS (80 atoms): 344 s on 4 vCPUs (AMD EPYC).", "r²SCAN-D3 relaxation, 6 runs (78 to 81 atoms): 97 to 330 s each on 16 vCPUs (AMD EPYC, Intel Xeon).", "r²SCAN-D3 single point, 6 runs (78 to 81 atoms): 6 to 10 s each on 16 vCPUs (AMD EPYC, Intel Xeon).", "HSE06 single point, 6 runs (78 to 81 atoms): 15 to 44 s each on 16 vCPUs (AMD EPYC, Intel Xeon)."]}